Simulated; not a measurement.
{"formula": "Fr3SeF7", "space_group": "P4/mbm", "property": "electric field gradients and quadrupole couplings", "method": {"name": "r²SCAN", "program": "dft", "known_error": "In our tests on 74 crystals, 83 quadrupole couplings of various elements lay typically 10% from the measured ones, and within 25% four times in five, though small ones can be far off."}, "notes": ["The gradients are for atoms at rest. Vzz is the tensor's principal value of largest size. A site's number counts its element's sites in the structure's order.", "We haven't compared a gradient at Fr1 and Fr2 with measurement, so the known error doesn't cover it.", "The values leave out spin–orbit coupling.", "The remaining notes are on the crystal's structure and ground state.", "Nearly all the compounds of Fr from which the hull is built are copies of like elements' compounds, so a missing competing phase is likelier than usual.", "The gap of a halide in r²SCAN is typically 25 to 35% too narrow, by our tests.", "With spin–orbit coupling a gap in r²SCAN is usually too narrow, so it needn't be nearer the real one than the gap without."], "caution": "Some of these results are doubtful; see the notes after them.", "values": {"sites": {"Fr1": {"Vzz_1e21_V_per_m2": -3.35, "asymmetry": 0.0}, "Fr2": {"Vzz_1e21_V_per_m2": -4.6, "asymmetry": 0.84}, "Se": {"Vzz_1e21_V_per_m2": -0.66, "asymmetry": 0.79}, "F1": {"Vzz_1e21_V_per_m2": 0.56, "asymmetry": 0.0, "Vzz_axis": "along c (towards a neighbouring Fr)"}, "F2": {"Vzz_1e21_V_per_m2": 12.4, "asymmetry": 0.02, "Vzz_axis": "at right angles to c (towards a neighbouring Se)"}, "F3": {"Vzz_1e21_V_per_m2": 12.8, "asymmetry": 0.05, "Vzz_axis": "towards a neighbouring Se"}}}, "structure": {"cell": {"a": 8.635, "c": 6.522}, "sites": [["Fr", "2a", 0, 0, 0], ["Fr", "4h", 0.1913, 0.6913, 0.5], ["Se", "2d", 0, 0.5, 0], ["F", "2b", 0, 0, 0.5], ["F", "4g", 0.1592, 0.6592, 0], ["F", "8k", 0.3886, 0.8886, 0.2137]], "relaxed_in": "r²SCAN", "starting_structure": "a guess, made by putting other elements into another crystal's structure, with its cell estimated from like compounds, by learned potentials and a fit to DFT's volumes"}, "ground_state": {"method": "r²SCAN", "program": "dft", "energy_above_hull_meV_per_atom": 0, "magnetic_order": "none"}, "notes_on_the_results": {"notes": ["By Löwdin's projections, F1's p orbital along the axis of Vzz holds 1.95 electrons, and the two across it 1.95 each on average; F2's p orbital along the axis of Vzz holds 1.72 electrons, and the two across it 1.95 each on average; F3's p orbital along the axis of Vzz holds 1.72 electrons, and the two across it 1.95 each on average. These counts move charge from anions to cations, so they compare only between sites with like neighbours, and to about 0.03 electron. In our tests such counts followed large changes of a gradient, but not always those of about 10%.", "Where the asymmetry is near 1, Vzz's sign and axis say little."]}, "run_times": {"this_property": ["r²SCAN single point with electric field gradients (22 atoms, 72 k-points): 56 s on 4 vCPUs (Intel Xeon).", "r²SCAN single point (22 atoms, 72 k-points): 86 s on 4 vCPUs (Intel Xeon).", "Together these used 9.5 vCPU-minutes."]}}